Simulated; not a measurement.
{"series": "On α-AlF₃(01-12) with one added AlF₃ unit, one Al atom takes one CO after another", "what_changes": "their number", "about": "These values are gathered from the members' own records, and the series may have further members that aren't given here. A pair of members is compared in the methods that have both. The methods disagree on it if two put it in opposite orders, each by more than any stated margin, and it's otherwise too close to tell if one is within that margin. Signs are counted likewise. A percentage is null where the mean size is within the margin. Agreement between methods doesn't show that they're right.", "quantities": [{"quantity": "the energy to take up the last ligand, in eV", "methods_and_checks": ["A model of a step in thermal atomic layer etching. Materials and reagents are varied systematically, so this pair needn't be a known or workable etch. Each value is the energy of its equation's right side less the left, so a large positive one is a very unfavourable step. What isn't in square brackets is a gas. Each gas is the one written molecule, though some would condense or form dimers, as those of Al and Ga do strongly. Plane-wave PAW DFT, with no zero-point terms. Learned potentials proposed the structures, r²SCAN+rVV10 converged them, and any other method is a single point on those. RPBE has no dispersion term, so can put a state that dispersion binds, as it does a large adsorbed molecule, far too high. This sort of step hasn't been checked against measurements on surfaces. With two or more ligands on the atom, one search alone can miss a far lower form. "], "members": [{"member": "1", "note": "[surface] + CO → [Al with 1 CO]. With 1 CO, the Al atom has moved 2.4 Å from its site. By a learned potential, the surface with 1 CO on its Al atom is metastable by about 0.8 eV.", "r²SCAN+rVV10": 0.0, "HSE06-D3(BJ)": -0.03, "rev-vdW-DF2": -0.09, "RPBE": -0.09, "ωB97M-V": 0.05}, {"member": "2", "note": "[Al with 1 CO] + CO → [Al with 2 CO]. With 1 CO, the Al atom has moved 2.4 Å from its site. By a learned potential, the surface with 2 CO on its Al atom is metastable by about 1.6 eV.", "r²SCAN+rVV10": -0.18, "HSE06-D3(BJ)": 0.06, "rev-vdW-DF2": -0.05, "RPBE": 0.61, "ωB97M-V": 0.04}], "agreement": {"margin": 0.03, "all methods but RPBE": {"on_each_member's_sign": {"agree": 0, "disagree": 2}, "on_each_pair's_order": {"agree": 0, "disagree": 1}}, "all methods": {"on_each_member's_sign": {"agree": 0, "disagree": 2}, "on_each_pair's_order": {"agree": 0, "disagree": 1}}, "HSE06-D3(BJ) against r²SCAN+rVV10": {"on_each_member's_sign": {"agree": 0, "disagree": 1, "too_close_to_tell": 1}, "on_each_pair's_order": {"agree": 0, "disagree": 1}, "mean_difference": 0.105, "mean_absolute_difference_as_percent_of_the_mean_size": 150.0, "mean_absolute_difference_in_changes_between_members_as_percent_of_their_mean_size": 150.0}, "rev-vdW-DF2 against r²SCAN+rVV10": {"on_each_member's_sign": {"agree": 1, "disagree": 0, "too_close_to_tell": 1}, "on_each_pair's_order": {"agree": 0, "disagree": 1}, "mean_difference": 0.02, "mean_absolute_difference_as_percent_of_the_mean_size": 122.2, "mean_absolute_difference_in_changes_between_members_as_percent_of_their_mean_size": 122.2}, "ωB97M-V against r²SCAN+rVV10": {"on_each_member's_sign": {"agree": 0, "disagree": 1, "too_close_to_tell": 1}, "on_each_pair's_order": {"agree": 0, "disagree": 0, "too_close_to_tell": 1}, "mean_difference": 0.135, "mean_absolute_difference_as_percent_of_the_mean_size": 150.0, "mean_absolute_difference_in_changes_between_members_as_percent_of_their_mean_size": 94.4}, "RPBE against r²SCAN+rVV10": {"on_each_member's_sign": {"agree": 0, "disagree": 1, "too_close_to_tell": 1}, "on_each_pair's_order": {"agree": 0, "disagree": 1}, "mean_difference": 0.35, "mean_absolute_difference_as_percent_of_the_mean_size": 488.9, "mean_absolute_difference_in_changes_between_members_as_percent_of_their_mean_size": 488.9}}}, {"quantity": "the energy for the atom to leave with its ligands, in eV", "methods_and_checks": ["A model of a step in thermal atomic layer etching. Materials and reagents are varied systematically, so this pair needn't be a known or workable etch. Each value is the energy of its equation's right side less the left, so a large positive one is a very unfavourable step. What isn't in square brackets is a gas. Each gas is the one written molecule, though some would condense or form dimers, as those of Al and Ga do strongly. Plane-wave PAW DFT, with no zero-point terms. Learned potentials proposed the structures, r²SCAN+rVV10 converged them, and any other method is a single point on those. RPBE has no dispersion term, so can put a state that dispersion binds, as it does a large adsorbed molecule, far too high. This sort of step hasn't been checked against measurements on surfaces. With two or more ligands on the atom, one search alone can miss a far lower form. "], "members": [{"member": "1", "note": "[Al with 1 CO] → [vacancy] + AlF₃(CO). With 1 CO, the Al atom has moved 2.4 Å from its site. By a learned potential, the surface with 1 CO on its Al atom is metastable by about 0.8 eV.", "r²SCAN+rVV10": 2.76, "HSE06-D3(BJ)": 2.53, "rev-vdW-DF2": 2.3, "RPBE": 1.4, "ωB97M-V": 2.65}, {"member": "2", "note": "[Al with 2 CO] → [vacancy] + AlF₃(CO)₂. By a learned potential, the surface with 2 CO on its Al atom is metastable by about 1.6 eV.", "r²SCAN+rVV10": 2.52, "HSE06-D3(BJ)": 2.09, "rev-vdW-DF2": 2.0, "RPBE": 0.59, "ωB97M-V": 2.26}], "agreement": {"margin": 0.03, "all methods but RPBE": {"on_each_member's_sign": {"agree": 2, "disagree": 0}, "on_each_pair's_order": {"agree": 1, "disagree": 0}}, "all methods": {"on_each_member's_sign": {"agree": 2, "disagree": 0}, "on_each_pair's_order": {"agree": 1, "disagree": 0}}, "HSE06-D3(BJ) against r²SCAN+rVV10": {"on_each_member's_sign": {"agree": 2, "disagree": 0}, "on_each_pair's_order": {"agree": 1, "disagree": 0}, "mean_difference": -0.33, "mean_absolute_difference_as_percent_of_the_mean_size": 12.5, "mean_absolute_difference_in_changes_between_members_as_percent_of_their_mean_size": 83.3}, "rev-vdW-DF2 against r²SCAN+rVV10": {"on_each_member's_sign": {"agree": 2, "disagree": 0}, "on_each_pair's_order": {"agree": 1, "disagree": 0}, "mean_difference": -0.49, "mean_absolute_difference_as_percent_of_the_mean_size": 18.6, "mean_absolute_difference_in_changes_between_members_as_percent_of_their_mean_size": 25.0}, "ωB97M-V against r²SCAN+rVV10": {"on_each_member's_sign": {"agree": 2, "disagree": 0}, "on_each_pair's_order": {"agree": 1, "disagree": 0}, "mean_difference": -0.185, "mean_absolute_difference_as_percent_of_the_mean_size": 7.0, "mean_absolute_difference_in_changes_between_members_as_percent_of_their_mean_size": 62.5}, "RPBE against r²SCAN+rVV10": {"on_each_member's_sign": {"agree": 2, "disagree": 0}, "on_each_pair's_order": {"agree": 1, "disagree": 0}, "mean_difference": -1.65, "mean_absolute_difference_as_percent_of_the_mean_size": 62.3, "mean_absolute_difference_in_changes_between_members_as_percent_of_their_mean_size": 237.5}}}, {"quantity": "the energy of the whole removal from this site, in eV", "methods_and_checks": ["A model of a step in thermal atomic layer etching. Materials and reagents are varied systematically, so this pair needn't be a known or workable etch. Each value is the energy of its equation's right side less the left, so a large positive one is a very unfavourable step. What isn't in square brackets is a gas. Each gas is the one written molecule, though some would condense or form dimers, as those of Al and Ga do strongly. Plane-wave PAW DFT, with no zero-point terms. Learned potentials proposed the structures, r²SCAN+rVV10 converged them, and any other method is a single point on those. RPBE has no dispersion term, so can put a state that dispersion binds, as it does a large adsorbed molecule, far too high. This sort of step hasn't been checked against measurements on surfaces. With two or more ligands on the atom, one search alone can miss a far lower form. "], "members": [{"member": "1", "note": "[surface] + CO → [vacancy] + AlF₃(CO).", "r²SCAN+rVV10": 2.77, "HSE06-D3(BJ)": 2.5, "rev-vdW-DF2": 2.21, "RPBE": 1.31, "ωB97M-V": 2.7}, {"member": "2", "note": "[surface] + 2 CO → [vacancy] + AlF₃(CO)₂.", "r²SCAN+rVV10": 2.34, "HSE06-D3(BJ)": 2.12, "rev-vdW-DF2": 1.87, "RPBE": 1.1, "ωB97M-V": 2.35}], "agreement": {"margin": 0.03, "all methods but RPBE": {"on_each_member's_sign": {"agree": 2, "disagree": 0}, "on_each_pair's_order": {"agree": 1, "disagree": 0}}, "all methods": {"on_each_member's_sign": {"agree": 2, "disagree": 0}, "on_each_pair's_order": {"agree": 1, "disagree": 0}}, "HSE06-D3(BJ) against r²SCAN+rVV10": {"on_each_member's_sign": {"agree": 2, "disagree": 0}, "on_each_pair's_order": {"agree": 1, "disagree": 0}, "mean_difference": -0.245, "mean_absolute_difference_as_percent_of_the_mean_size": 9.6, "mean_absolute_difference_in_changes_between_members_as_percent_of_their_mean_size": 11.6}, "rev-vdW-DF2 against r²SCAN+rVV10": {"on_each_member's_sign": {"agree": 2, "disagree": 0}, "on_each_pair's_order": {"agree": 1, "disagree": 0}, "mean_difference": -0.515, "mean_absolute_difference_as_percent_of_the_mean_size": 20.2, "mean_absolute_difference_in_changes_between_members_as_percent_of_their_mean_size": 20.9}, "ωB97M-V against r²SCAN+rVV10": {"on_each_member's_sign": {"agree": 2, "disagree": 0}, "on_each_pair's_order": {"agree": 1, "disagree": 0}, "mean_difference": -0.03, "mean_absolute_difference_as_percent_of_the_mean_size": 1.6, "mean_absolute_difference_in_changes_between_members_as_percent_of_their_mean_size": 18.6}, "RPBE against r²SCAN+rVV10": {"on_each_member's_sign": {"agree": 2, "disagree": 0}, "on_each_pair's_order": {"agree": 1, "disagree": 0}, "mean_difference": -1.35, "mean_absolute_difference_as_percent_of_the_mean_size": 52.8, "mean_absolute_difference_in_changes_between_members_as_percent_of_their_mean_size": 51.2}}}, {"quantity": "the energy of the whole removal from the bulk crystal, in eV", "methods_and_checks": ["A model of a step in thermal atomic layer etching. Materials and reagents are varied systematically, so this pair needn't be a known or workable etch. Each value is the energy of its equation's right side less the left, so a large positive one is a very unfavourable step. What isn't in square brackets is a gas. Each gas is the one written molecule, though some would condense or form dimers, as those of Al and Ga do strongly. Plane-wave PAW DFT, with no zero-point terms. Learned potentials proposed the structures, r²SCAN+rVV10 converged them, and any other method is a single point on those. RPBE has no dispersion term, so can put a state that dispersion binds, as it does a large adsorbed molecule, far too high. This sort of step hasn't been checked against measurements on surfaces. With two or more ligands on the atom, one search alone can miss a far lower form. "], "members": [{"member": "1", "note": "[Al's share of the crystal] + CO → AlF₃(CO).", "r²SCAN+rVV10": 2.69, "HSE06-D3(BJ)": 2.45, "rev-vdW-DF2": 2.19, "RPBE": 1.3, "ωB97M-V": 2.63}, {"member": "2", "note": "[Al's share of the crystal] + 2 CO → AlF₃(CO)₂.", "r²SCAN+rVV10": 2.26, "HSE06-D3(BJ)": 2.07, "rev-vdW-DF2": 1.85, "RPBE": 1.1, "ωB97M-V": 2.28}], "agreement": {"margin": 0.03, "all methods but RPBE": {"on_each_member's_sign": {"agree": 2, "disagree": 0}, "on_each_pair's_order": {"agree": 1, "disagree": 0}}, "all methods": {"on_each_member's_sign": {"agree": 2, "disagree": 0}, "on_each_pair's_order": {"agree": 1, "disagree": 0}}, "HSE06-D3(BJ) against r²SCAN+rVV10": {"on_each_member's_sign": {"agree": 2, "disagree": 0}, "on_each_pair's_order": {"agree": 1, "disagree": 0}, "mean_difference": -0.215, "mean_absolute_difference_as_percent_of_the_mean_size": 8.7, "mean_absolute_difference_in_changes_between_members_as_percent_of_their_mean_size": 11.6}, "rev-vdW-DF2 against r²SCAN+rVV10": {"on_each_member's_sign": {"agree": 2, "disagree": 0}, "on_each_pair's_order": {"agree": 1, "disagree": 0}, "mean_difference": -0.455, "mean_absolute_difference_as_percent_of_the_mean_size": 18.4, "mean_absolute_difference_in_changes_between_members_as_percent_of_their_mean_size": 20.9}, "ωB97M-V against r²SCAN+rVV10": {"on_each_member's_sign": {"agree": 2, "disagree": 0}, "on_each_pair's_order": {"agree": 1, "disagree": 0}, "mean_difference": -0.02, "mean_absolute_difference_as_percent_of_the_mean_size": 1.6, "mean_absolute_difference_in_changes_between_members_as_percent_of_their_mean_size": 18.6}, "RPBE against r²SCAN+rVV10": {"on_each_member's_sign": {"agree": 2, "disagree": 0}, "on_each_pair's_order": {"agree": 1, "disagree": 0}, "mean_difference": -1.27, "mean_absolute_difference_as_percent_of_the_mean_size": 51.5, "mean_absolute_difference_in_changes_between_members_as_percent_of_their_mean_size": 53.5}}}]}